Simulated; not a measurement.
{"formula": "RbCr3S3", "space_group": "P6_3/m", "property": "orbital make-up of the electronic states", "method": {"name": "r²SCAN, with Löwdin's projections of the states", "program": "our DFT code", "known_error": "In our tests on 61 crystals, our DFT code and VASP agreed within 0.05 eV on a centre and 1 point on a share nine times in ten, but another choice of orbitals often changes a share by 10 to 60% of itself, and typically moves a centre by 0.1 eV, or by 0.3 for an early metal's d and 0.7 for a metal's p."}, "notes": ["Our DFT code projects the states on free atoms' orbitals, made orthogonal by Löwdin's method, and our own script averages over energy, so counts and shares are approximate.", "A shell's centre is the mean energy of the middle 80% of its filled states, over all its element's atoms, and its marks are the means around their 10% and 90% points. Its count includes its share of the bonds, so a formally empty shell has one too.", "Energies are from the valence-band top, and states are counted down to −17 eV. A shell may have gaps between its marks, so its centre is a mean and needn't be a level. Weight in a distant band can pull a mark far out, and the centre too.", "The shares of the highest filled and the lowest empty state are means over any states that are degenerate with them. Those within 0.3 eV can differ, since a flatter band nearby can outweigh that state.", "The rest of the states lies in shells that aren't named, such as most elements' outer s, or in no orbital, as between the atoms. Most metals' empty p shells aren't projected on, so their neighbours' counts and shares take in part of that weight.", "These states are calculated without spin–orbit coupling, which would split Rb 4p.", "The remaining notes are on the crystal's structure and ground state.", "r²SCAN can choose the wrong magnetic order, or give one to a crystal that really has none."], "caution": "The crystal's structure or ground state is in some doubt; see the notes after the results.", "values": {"filled_shells": {"Rb 4p": {"electrons_per_atom": 6.0, "centre_eV": -11.48, "lower_mark_eV": -11.6, "upper_mark_eV": -11.4}, "Cr 3d": {"electrons_per_atom": 4.9, "centre_eV": -1.78, "lower_mark_eV": -4.6, "upper_mark_eV": -0.3}, "S 3p": {"electrons_per_atom": 4.8, "centre_eV": -3.65, "lower_mark_eV": -5.2, "upper_mark_eV": -1.3}}, "shares_within_0.3_eV_of_the_valence_band_top_percent": {"Cr 3d": 76, "S 3p": 16, "the rest": 7}, "shares_within_0.3_eV_of_the_conduction_band_bottom_percent": {"Cr 3d": 67, "S 3p": 23, "the rest": 10}, "shares_of_the_highest_filled_state_percent": {"Cr 3d": 78, "S 3p": 17, "the rest": 5}, "shares_of_the_lowest_empty_state_percent": {"Cr 3d": 67, "S 3p": 19, "the rest": 13}}, "structure": {"cell": {"a": 9.009, "c": 4.381}, "sites": [["Rb", "2c", "1/3", "2/3", 0.25], ["Cr", "6h", 0.0319, 0.2048, 0.25], ["S", "6h", 0.3292, 0.2765, 0.25]], "relaxed_in": "r²SCAN", "starting_structure": "a guess, made by putting other elements into another crystal's structure, and relaxing or resizing it with learned potentials"}, "ground_state": {"method": "r²SCAN", "program": "our DFT code", "energy_above_hull_meV_per_atom": 0, "magnetic_order": "antiferromagnetic"}, "notes_on_the_results": {"notes": ["The highest energy at which Rb 4p holds most of the states is −11.37 eV, and the next band begins 5.80 eV above that.", "The remaining notes are on the crystal's structure and ground state.", "Without a U, the gap in r²SCAN of a compound with moments on an open d shell can be several times too narrow."]}, "run_times": {"this_property": ["Our DFT code, r²SCAN single point with density of states (14 atoms, 96 k-points, 637-point k-mesh for the density of states, spin-polarised): 80 s on 16 vCPUs (Intel Xeon)."]}}